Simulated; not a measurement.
{"material": "amorphous Si₈₃Al₁₂Ti₅ oxide", "family": "silicate, aluminate and oxynitride glasses", "design": {"Al": 12, "Mg": 0, "Sr": 0, "La": 0, "Y": 0, "Sc": 0, "Ta": 0, "Ti": 5, "nitrogen": 0}, "nominal_atomic_percent": {"Si": 28.23, "Al": 4.08, "Ti": 1.7, "O": 65.99}, "method": "One small cell of this glass, which a learned potential quenched from the melt. r²SCAN in the DFT code relaxed the atoms without spin, in a cell whose volume the potential had set, and HSE06 was run on the result. A gap lies between a cell's highest filled and lowest empty levels at Γ, so tail and defect states count. The formation energy is from the elements' crystals and O₂ and N₂ molecules, with no correction. The quench is many orders of magnitude faster than any real melt's, and the glass has no hydrogen or pores, so a deposited film may be denser or lighter. This composition may crystallise or unmix when it is really melted.", "check_against_measurements": "None of these values has been checked against measurements.", "atoms_in_the_cell": {"Al": 2, "O": 53, "Si": 23, "Ti": 2}, "shows_crystalline_order": false, "formation_energy_ev_per_atom": -2.942, "r2scan_gap_ev": 3.732, "hse06_gap_ev": 5.154, "relaxation": {"converged": true, "steps": 8, "energy_change_ev": -0.099, "largest_force_left_ev_per_angstrom": 0.023}, "structure_from_the_learned_potential": {"cubic_cell_side_angstrom": 10.674, "positions_angstrom": {"Al": [[1.947, 6.855, 1.397], [4.672, 9.103, 0.768]], "O": [[3.656, 2.734, 1.136], [6.035, 1.546, 1.586], [5.516, 1.545, 4.231], [3.31, 8.173, 4.765], [2.99, 4.963, 7.159], [4.737, 8.536, 9.821], [10.138, 10.06, 7.168], [3.375, 8.011, 1.568], [5.435, 9.727, 5.431], [1.21, 7.374, 2.933], [8.913, 5.957, 9.594], [0.284, 9.374, 4.288], [8.768, 3.459, 9.944], [1.119, 1.398, 6.563], [6.045, 8.69, 1.79], [5.663, 7.218, 5.603], [2.165, 9.033, 9.012], [0.871, 5.315, 8.795], [7.397, 5.172, 0.95], [10.204, 6.839, 4.939], [8.415, 9.6, 0.928], [9.158, 7.858, 2.856], [9.747, 1.94, 7.903], [2.976, 3.08, 5.463], [10.476, 7.746, 8.435], [4.817, 5.123, 0.989], [4.027, 8.412, 7.276], [7.907, 2.121, 3.424], [5.215, 2.203, 9.831], [6.517, 4.52, 9.19], [6.055, 3.763, 2.852], [1.527, 1.233, 4.063], [9.575, 5.589, 7.099], [10.577, 9.812, 10.091], [9.342, 1.124, 5.398], [0.929, 7.414, 0.114], [3.487, 0.602, 5.664], [1.616, 10.028, 2.251], [8.352, 9.224, 8.92], [8.532, 7.912, 6.611], [8.632, 0.933, 10.03], [4.194, 0.1, 0.539], [5.051, 4.762, 5.294], [4.061, 10.248, 3.265], [3.115, 6.679, 9.067], [2.285, 5.165, 1.373], [3.098, 4.205, 9.74], [9.994, 0.701, 2.866], [7.686, 5.705, 5.261], [6.121, 6.183, 3.191], [7.2, 2.229, 8.174], [7.819, 10.205, 3.77], [4.912, 3.239, 7.41]], "Si": [[10.528, 7.861, 3.714], [2.51, 5.258, 8.668], [9.29, 8.813, 7.689], [5.899, 3.07, 8.662], [2.269, 1.625, 5.45], [4.724, 1.594, 0.593], [4.58, 8.377, 5.78], [3.436, 4.294, 0.674], [8.963, 10.062, 10.196], [8.595, 2.149, 8.998], [7.859, 4.801, 10.106], [8.75, 0.851, 3.908], [0.69, 0.038, 3.353], [6.361, 2.209, 3.013], [4.677, 0.225, 4.62], [10.249, 0.961, 6.725], [10.139, 6.023, 8.532], [4.01, 4.02, 6.306], [6.105, 5.098, 1.962], [6.114, 5.907, 4.814], [0.807, 8.552, 9.701], [3.586, 8.202, 8.793], [8.95, 6.486, 5.895]], "Ti": [[7.689, 8.946, 2.418], [2.835, 8.895, 3.114]]}}, "structure_relaxed_by_dft": {"cubic_cell_side_angstrom": 10.674, "positions_angstrom": {"Al": [[1.927, 6.857, 1.411], [4.692, 9.106, 0.745]], "O": [[3.64, 2.73, 1.151], [6.0, 1.497, 1.638], [5.534, 1.533, 4.284], [3.328, 8.199, 4.728], [3.011, 4.975, 7.161], [4.759, 8.525, 9.8], [10.112, 10.048, 7.136], [3.368, 8.029, 1.568], [5.454, 9.704, 5.428], [1.186, 7.402, 2.929], [8.923, 5.95, 9.618], [0.225, 9.4, 4.243], [8.781, 3.46, 9.918], [1.133, 1.361, 6.593], [6.073, 8.699, 1.766], [5.641, 7.189, 5.596], [2.19, 9.051, 9.015], [0.878, 5.319, 8.79], [7.408, 5.123, 0.976], [10.198, 6.857, 4.945], [8.48, 9.598, 0.909], [9.11, 7.838, 2.872], [9.73, 1.923, 7.882], [2.979, 3.049, 5.503], [10.466, 7.756, 8.454], [4.822, 5.105, 0.978], [4.021, 8.4, 7.26], [7.913, 2.172, 3.43], [5.259, 2.227, 9.894], [6.523, 4.522, 9.211], [6.003, 3.736, 2.87], [1.513, 1.222, 4.088], [9.573, 5.594, 7.113], [10.594, 9.848, 10.034], [9.385, 1.117, 5.357], [0.918, 7.455, 0.129], [3.481, 0.558, 5.664], [1.618, 10.054, 2.24], [8.335, 9.247, 8.922], [8.516, 7.901, 6.629], [8.614, 0.946, 10.04], [4.189, 0.093, 0.499], [5.072, 4.721, 5.329], [4.077, 10.26, 3.266], [3.101, 6.691, 9.08], [2.283, 5.174, 1.356], [3.114, 4.205, 9.735], [9.996, 0.755, 2.812], [7.688, 5.711, 5.262], [6.107, 6.143, 3.196], [7.196, 2.236, 8.178], [7.814, 10.261, 3.699], [4.893, 3.215, 7.449]], "Si": [[10.498, 7.873, 3.701], [2.522, 5.265, 8.673], [9.274, 8.812, 7.697], [5.901, 3.071, 8.693], [2.268, 1.593, 5.468], [4.71, 1.585, 0.618], [4.572, 8.37, 5.763], [3.431, 4.283, 0.675], [8.988, 10.086, 10.176], [8.588, 2.149, 8.987], [7.863, 4.788, 10.121], [8.768, 0.888, 3.868], [0.673, 0.06, 3.326], [6.349, 2.192, 3.043], [4.691, 0.209, 4.638], [10.252, 0.95, 6.712], [10.142, 6.03, 8.553], [4.014, 3.993, 6.334], [6.093, 5.059, 1.964], [6.109, 5.878, 4.819], [0.832, 8.574, 9.701], [3.595, 8.204, 8.785], [8.951, 6.485, 5.902]], "Ti": [[7.709, 8.979, 2.384], [2.847, 8.932, 3.092]]}}, "run_times": ["a learned potential's quench at 7 K/ps in LAMMPS, 4 melts to a run, 4 runs (400 atoms): 3,993 to 4,587 s each on 4 vCPUs (AMD EPYC).", "a learned potential's quench of 6 small cells in LAMMPS (82 atoms): 355 s on 4 vCPUs (AMD EPYC).", "r²SCAN relaxation, 6 runs (79 to 82 atoms): 27 to 50 s each on 16 vCPUs (AMD EPYC, Intel Xeon).", "r²SCAN single point, 6 runs (79 to 82 atoms): 6 to 11 s each on 16 vCPUs (AMD EPYC, Intel Xeon).", "HSE06 single point, 6 runs (79 to 82 atoms): 14 to 24 s each on 16 vCPUs (AMD EPYC, Intel Xeon)."]}